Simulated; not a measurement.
{"formula": "VMnB2", "space_group": "Pnma", "property": "magnetic ground state among collinear orders", "method": {"name": "r²SCAN", "program": "dft", "known_error": "On metals of V to Ni other than oxides and halides in our tests, it told rightly whether a magnet has a net moment or is an antiferromagnet in 82 of 96, made strong magnets' net moments 14% too large on average, and gave moments to 13 of 22 that have no magnetic order. Its competing phases and elements may have used any of our builds. Put on one zero, their energies agreed within 0.13 meV per atom in nine of ten, but about one magnetic run in fifty ended in another state."}, "notes": ["The moments are spins alone, and a site's is that within a sphere whose radius is about 0.4 of its atom's shortest bond.", "A label such as B1 counts that element's sites, in the structure's order.", "Plain r²SCAN's moments in the antiferromagnetic metals that we tested were about right where the measured ones are large, but 1 to 2 μB too high where those are about 2 μB or less. Plain r²SCAN also gives moments, small or large, to many metals that have no magnetic order."], "caution": "Some of these results are doubtful; see the notes after them.", "structure": {"cell": {"a": 5.99, "b": 2.938, "c": 8.069}, "sites": [["V", "4c", 0.1333, 0.25, 0.125], ["Mn", "4c", -0.0118, 0.25, 0.6138], ["B", "4c", 0.1515, 0.25, 0.8339], ["B", "4c", 0.2556, 0.25, 0.4255]], "relaxed_in": "r²SCAN", "starting_structure": "a guess, made by putting other elements into a known structure and scaling its cell"}, "values": {"magnetic_order": "antiferromagnetic", "kind_of_order_is_decided_in_this_method": true, "net_moment_μB_per_formula_unit": 0.0, "site_moments_μB": {"V": [0.17, -0.17], "Mn": [1.65, -1.65, 1.62, -1.62], "B1": [0.02, -0.02]}, "list_of_orders": [{"order": "spins opposed in none of the Mn–Mn pairs at 2.34 Å, all at 3.71 Å and half at 6.54 Å", "energy_meV_per_magnetic_atom": -21}, {"order": "spins opposed in none of the Mn–Mn pairs at 2.34 Å, half at 3.71 Å and 3/4 at 6.54 Å", "energy_meV_per_magnetic_atom": -16.6}, {"order": "the ground state's order (spins opposed in half of the Mn–Mn pairs at 2.34 Å, half at 3.71 Å and half at 6.54 Å)", "energy_meV_per_magnetic_atom": -11.0}, {"order": "parallel spins", "energy_meV_per_magnetic_atom": 0}, {"order": "spins opposed in all of the Mn–Mn pairs at 2.34 Å, none at 3.71 Å and half at 6.54 Å", "energy_meV_per_magnetic_atom": 61}]}, "ground_state": {"method": "r²SCAN", "program": "dft", "energy_above_hull_meV_per_atom": 237}, "notes_on_the_results": {"notes": ["By their coarse meshes of k-points, the list's energies can be several meV off.", "Spins are opposed in half of the Mn–Mn pairs at 2.36 Å and in all at 2.94 Å. The spins form (110) layers 1.3 Å apart, two up and two down.", "This is the lowest state found from 18 collinear starts. The list's distances and energies, per Mn, are from rougher runs with fewer k-points, on the structure relaxed from parallel spins. With the two compared states relaxed and with the full k-points, this state lies 25 meV per Mn below parallel spins. The order that is lowest in the list ends 1.0 meV per Mn above this one. The list leaves out further states, from +6.7 up.", "In its magnetic order, a distortion strains the crystal by up to 0.7% and shifts atoms by up to 0.03 Å, which is averaged out in the structure that is given."]}}